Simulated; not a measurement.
{"property": "energy of a planar fault", "host": "Ta", "host_structure": "bcc", "fault": "coherent twin boundary on (1 1 2)", "condition": "−2% of biaxial strain", "series": ["The coherent twin boundary on (1 1 2) in bcc Ta, by biaxial strain"], "definition": "The energy is the excess over the perfect crystal, for each unit of the fault's area. The crystal is mirrored across the boundary. As it relaxed, its two sides moved 0.5 Å sideways from the ideal structure's. The strain lies in the fault's plane, and the crystal is free along the normal.", "method": "r²SCAN, with plane waves and PAW, in a periodic cell of 26 atoms with no vacuum, and two boundaries in its 36 Å. Its structure was searched for in the unstrained neutral crystal. The learned potential PET-MAD relaxed 32 shaken starts, of which 24 covered the two sides' translations, and 4 in cells doubled in the plane. r²SCAN relaxed the ideal structure, the potential's lowest and a shake of the best, with the atoms and the cell's third vector free. No atom was added or removed. The best was then shaken and relaxed again with the biaxial strain, so a quite different form that this favours would be missed. The plane waves faded out smoothly about a cutoff of 330 eV, with Gaussian smearing of 0.2 eV, and energies are taken to zero width. It was relaxed on 15×9×1 k-points, and its energy is on 29×18×3. The DFT code's search for lower electronic states ran on each final structure, and included magnetic ones. PBEsol, RPBE and LDA repeated it as single points on r²SCAN's structures, at 300, 300 and 300 eV. The structures were scaled by 0.993 for PBEsol, 1.010 for RPBE and 0.984 for LDA, which brings the pure host to that functional's own volume. There is no spin–orbit coupling, and no vibration or temperature. Neighbours are listed out to 3.49 Å, or to 1.22 times the nearest one's distance if that is more.", "known_errors": "Boundaries of this sort haven't been checked against measurements. Cells half as long again moved 14 faults' energies by 1.2 mJ/m² (0.5%) on average, and at most by 9 (2.5%). A search with about three times the starts changed none of 19 boundaries drawn at random. A metal's expansion is an estimate, corrected by the finer mesh's stress and a guessed stiffness, and can differ by 0.05 Å from its relaxed structure's. The effect of strain or of carriers hasn't been checked against measurements.", "fault_energy_mJ_per_m2": {"r2SCAN": 253, "PBEsol": 272, "RPBE": 237, "LDA": 285}, "agreement": "The methods agree on the sign. They span 48, or 18% of their mean size.", "at_the_fault_r2SCAN": {"energy_for_each_cell_of_the_plane_meV": 202.7, "area_of_that_cell_ang2": 12.85, "on_the_coarser_mesh_mJ_per_m2": 251, "expansion_along_the_normal_ang": 0.05, "nearest_inequivalent_atoms": [{"element": "Ta", "height_ang": -4.85, "neighbours_ang": "2 Ta at 2.805, 4 Ta at 2.840, 1 Ta at 2.872, 1 Ta at 2.906, 4 Ta at 3.256, 1 Ta at 3.324, 1 Ta at 3.346", "bader_charge_e": 0.0}, {"element": "Ta", "height_ang": -3.46, "neighbours_ang": "2 Ta at 2.805, 2 Ta at 2.818, 2 Ta at 2.841, 1 Ta at 2.912, 1 Ta at 2.951, 2 Ta at 3.239, 2 Ta at 3.255, 1 Ta at 3.300, 1 Ta at 3.357", "bader_charge_e": 0.02}, {"element": "Ta", "height_ang": -2.12, "neighbours_ang": "2 Ta at 2.805, 2 Ta at 2.818, 2 Ta at 2.829, 1 Ta at 2.865, 1 Ta at 2.872, 2 Ta at 3.239, 1 Ta at 3.324, 2 Ta at 3.338", "bader_charge_e": -0.03}, {"element": "Ta", "height_ang": -0.69, "neighbours_ang": "2 Ta at 2.805, 2 Ta at 2.829, 1 Ta at 2.865, 1 Ta at 2.951, 4 Ta at 3.019, 1 Ta at 3.300, 2 Ta at 3.338", "bader_charge_e": 0.01}]}, "perfect_crystal_r2SCAN": {"space_group": "Im-3m (229)", "unstrained_cell_to_which_the_indices_refer": {"a_ang": 3.305, "b_ang": 3.305, "c_ang": 3.305, "alpha": 90.0, "beta": 90.0, "gamma": 90.0}, "bulk_modulus_at_fixed_shape_and_sites_GPa": 200, "stress_xx_yy_zz_GPa_tension_positive": [-6.3, -6.0, 0.0], "atoms": [{"element": "Ta", "neighbours_ang": "2 Ta at 2.805, 4 Ta at 2.835, 2 Ta at 2.906, 4 Ta at 3.258, 2 Ta at 3.341", "bader_charge_e": 0.0}]}, "structure_r2SCAN": {"space_group": "Pnnm (58)", "cell_ang": [[2.805, 0.0, 0.0], [0.0, 4.581, 0.0], [0.0, 0.0, 35.938]], "atoms_ang": ["Ta 0.481 2.288 0.660", "Ta 2.347 -0.002 2.039", "Ta 1.401 2.288 3.416", "Ta 0.454 -0.002 4.799", "Ta 2.306 2.288 6.184", "Ta 1.358 -0.002 7.524", "Ta 0.515 2.288 8.955", "Ta 1.918 -0.002 10.334", "Ta -0.044 2.288 11.765", "Ta 0.904 -0.002 13.105", "Ta 1.857 2.288 14.491", "Ta -0.001 -0.002 15.873", "Ta 0.945 2.288 17.250", "Ta 1.884 -0.002 18.629", "Ta 0.018 2.288 20.009", "Ta 0.964 -0.002 21.385", "Ta 1.911 2.288 22.768", "Ta 0.059 -0.002 24.153", "Ta 1.007 2.288 25.494", "Ta 1.850 -0.002 26.924", "Ta 0.447 2.288 28.303", "Ta 2.410 -0.002 29.734", "Ta 1.461 2.288 31.075", "Ta 0.508 -0.002 32.460", "Ta 2.367 2.288 33.842", "Ta 1.421 -0.002 35.219"]}, "run_times": ["r²SCAN relaxation of the perfect crystal, in the DFT code (1 atoms): 18 s on 8 vCPUs (AMD EPYC).", "a search of a boundary's structures on the learned potential PET-MAD (26 atoms): 58 s on 16 vCPUs (AMD EPYC).", "r²SCAN relaxation of a fault, with single points of it and of the perfect crystal, in the DFT code, in which at least one calculation stopped for want of memory (26 atoms): 2,275 s on 16 vCPUs (AMD EPYC).", "r²SCAN relaxation of a fault under its strain or carriers, with single points of it and of the perfect crystal, in the DFT code (26 atoms): 2,413 s on 16 vCPUs (Intel Xeon).", "PBEsol search for the perfect crystal's volume, in the DFT code (1 atoms): 7 s on 8 vCPUs (AMD EPYC).", "PBEsol single points on r²SCAN's structures, in the DFT code (26 atoms): 420 s on 16 vCPUs (Intel Xeon).", "RPBE search for the perfect crystal's volume, in the DFT code (1 atoms): 6 s on 8 vCPUs (AMD EPYC).", "RPBE single points on r²SCAN's structures, in the DFT code (26 atoms): 820 s on 16 vCPUs (Intel Xeon).", "LDA search for the perfect crystal's volume, in the DFT code (1 atoms): 16 s on 8 vCPUs (Intel Xeon).", "LDA single points on r²SCAN's structures, in the DFT code (26 atoms): 460 s on 16 vCPUs (Intel Xeon)."]}